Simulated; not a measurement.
{"formula": "CeVOSe2", "space_group": "C2/m", "property": "Bader charges", "method": {"name": "r²SCAN, with Bader's analysis of the density", "program": "our DFT code", "known_error": "In our tests on over 100 crystals, our DFT code's and VASP's mean charges of an element differed by 0.01 e in the median, and by about 0.3 e at most, in perchlorates, where our DFT code's match a calculation with all the electrons."}, "notes": ["Sites are numbered by element in the order of the structure's list, and are given only where an element's atoms differ by 0.05 e or more.", "A Bader charge is not an oxidation state: in a salt it's usually smaller, and in an alloy it also counts how the atoms share the space.", "Our own script averages the atoms' charges, and gives any maximum of the density on a bond between two like atoms of a non-metal or metalloid to those atoms.", "Electrons between the atoms, as in an electride, count as an atom's unless the density has a maximum there.", "The remaining notes are on the crystal's structure and ground state.", "r²SCAN leaves the 4f electron of trivalent Ce at the Fermi level, which can make an insulator a metal. A partly filled 4f shell has several states in r²SCAN, and a calculation can end in one that is up to 0.1 eV per atom above the lowest.", "Without a U, r²SCAN can turn an insulating sulfide or selenide with moments into a metal, as r²SCAN did GaV₄S₈ in our tests, though most such metals had no gap in HSE06 either.", "r²SCAN can give a metal moments that are too large, or that the real one lacks, and can choose the wrong order."], "structure": {"cell": {"a": 11.622, "b": 3.873, "c": 8.326, "beta": 90.63}, "sites": [["Ce", "4i", 0.231, 0, 0.3072], ["V", "2a", 0, 0, 0], ["V", "2d", 0, 0.5, 0.5], ["O", "4i", 0.329, 0, 0.5602], ["Se", "4i", 0.0484, 0, 0.6996], ["Se", "4i", 0.3581, 0, 0.9603]], "relaxed_in": "r²SCAN", "starting_structure": "a guess, made by putting other elements into another crystal's structure, and relaxing or resizing it with learned potentials"}, "values": {"mean_charges_e": {"Ce": 2.03, "V": 1.42, "O": -1.31, "Se": -1.07}, "charges_of_unlike_sites_e": {"V1": 1.37, "V2": 1.48, "Se1": -1.12, "Se2": -1.02}, "mean_basin_volumes_Å3": {"Ce": 18.1, "V": 10.5, "O": 12.1, "Se": 26.5}}, "ground_state": {"method": "r²SCAN", "program": "our DFT code", "energy_above_hull_meV_per_atom": 0, "magnetic_order": "ferromagnetic"}, "run_times": {"this_property": ["Our DFT code, r²SCAN single point with Bader charges (10 atoms, 768 k-points, spin-polarised): 19 min on 16 vCPUs (Intel Xeon)."]}}